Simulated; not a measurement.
{"property": "nucleation of a metal on a surface: a small cluster, flat against heaped", "metal": "Re", "atoms": 4, "substrate": "bare GaAs(110)", "series": ["Re clusters on bare GaAs(110), by the number of atoms", "Clusters of 4 atoms on bare GaAs(110), by the metal", "Clusters of 4 Re atoms, by the substrate"], "slab": "The slab was cut from the bulk crystal, with 5 atomic layers and a bare, relaxed back. The lowest 2 are held. Its cell has 60 atoms.", "method": "Plane-wave PAW DFT, with a dipole correction, a 2×2 k-mesh shifted off Γ and 0.03 eV of Gaussian smearing, from which the energies are extrapolated to none. r²SCAN+rVV10 (cutoff 450 eV) chose the structures. PBEsol (420 eV) and rev-vdW-DF2 (420 eV) relaxed those again wherever they give a value, with no wider search. All are on r²SCAN+rVV10's lattice. HSE06+D3(BJ) (420 eV) gives single points on r²SCAN+rVV10's structures. In the DFT code each final energy had a search for lower electronic states with collinear spins, which doesn't try every magnetic order. There is no spin–orbit, zero-point or thermal term, and no vibrations were calculated. The free atom is in each method's lowest state, which needn't be the real atom's.", "search": "The learned potentials PET-MAD-S v1.6.0 and PET-OMat-S v1.0.0 (with D3) and a third one relaxed 450 random, grown and altered starts, and any that split or came within 4.3 Å of its periodic image was dropped. r²SCAN+rVV10 at 450 eV on a 1×1 k-mesh shifted off Γ began to relax 21 of their low structures, and went on with 7, of which 3 had the full settings. A potential also chose some of the relaxations' steps, but every structure here ends on DFT's own forces (at most 0.06 eV/Å, or 0.08 in the other relaxed methods).", "definitions": "A cluster is heaped if an atom sits on top of others, or stands over 1.2 Å above one and clearly further from the slab, so an upright one counts. Any other is called flat, and can be tilted, puckered or even three-dimensional. Either may be a saddle. One under which a bond of the slab has parted counts apart, as reacted. Reactions, alloying and defects weren't searched for. But for their difference, the energies are of the lower of flat and heaped, and a positive binding is a gain.", "known_errors": "This method missed our own marks against measurements. In r²SCAN+rVV10, dimers' binding on metals had a median error of 47% (0.09 eV; always guessing the measured median gives 34%), too strong in 6 of 14, with the right sign in 10 of 11 changes over 0.1 eV. Lone atoms' binding, nearly all on metals, had a median error of 26% (0.53 eV; always guessing the measured median gives 15%), too strong in 21 of 26, with the right sign in 48 of 62 changes over 0.1 eV. Whether the flat cluster of six is the lower gave the observed wetting in 50 of 59 pairs, and wrongly said 'wets' in 9 and 'does not wet' in 0, while guessing that metals alone are wetted gets 50. No nitride, silica or passivated face was among these. A search of twice the effort from another seed, on 25 random pairs of this sort, ended over 0.1 eV lower for 8 of 129 structures and as much higher for 1 (by at most 1.2 eV, or 11% of that one's binding against free atoms). It found 6 forms that the first hadn't, and missed 3. With a denser mesh (and a metal one layer thicker) or a wider sheet, the binding per atom of 12 clusters of four against free atoms moved by at most 0.09 eV (2%). Heaped less flat moved by at most 0.11 eV (10% of its mean size), but for one case whose new search missed the lowest heap, by 2.0 eV.", "doubts": ["Some of these results are doubtful; see the notes after them."], "note": "Its flat form's atoms differ in height by 1.5 Å, so that form isn't a level layer.", "energies_eV": {"heaped less flat, for the whole cluster (positive if flat is lower)": {"r²SCAN+rVV10": 1.02, "PBEsol": 0.61, "rev-vdW-DF2": -0.07, "HSE06+D3(BJ)": 1.1}, "binding per atom, against lone adatoms": {"r²SCAN+rVV10": 1.35, "PBEsol": 1.65, "rev-vdW-DF2": 1.57, "HSE06+D3(BJ)": 1.35}, "binding of the last atom, against a lone adatom": {"r²SCAN+rVV10": 1.66}, "energy per atom over the bulk metal": {"r²SCAN+rVV10": 2.78, "PBEsol": 2.49, "rev-vdW-DF2": 2.52}, "binding per atom, against free atoms": {"r²SCAN+rVV10": 5.18, "PBEsol": 6.3, "rev-vdW-DF2": 5.56, "HSE06+D3(BJ)": 4.8}, "binding against two clusters, of 2 and 2 atoms": {"r²SCAN+rVV10": 2.72, "PBEsol": 3.64, "rev-vdW-DF2": 2.9, "HSE06+D3(BJ)": 2.58}}, "agreement_on_the_sign": {"heaped less flat, for the whole cluster (positive if flat is lower)": "the methods disagree", "binding per atom, against lone adatoms": "all 4 methods agree"}, "reacted_over_the_lowest_intact_in_r²SCAN+rVV10_eV": -2.29, "structures_in_r²SCAN+rVV10": {"surface_cell_ang": [[11.98, 0.0], [0.0, 11.3]], "flat": {"shape": "three-dimensional", "raised_atoms": 0, "distances_between_neighbours_ang": [2.32, 2.46, 2.46, 2.47, 2.51], "each_atom's_nearest_in_the_slab_ang": ["As 2.54, Ga 2.59, As 2.61, As 2.69, Ga 2.87", "Ga 2.52, Ga 2.66, As 2.69, As 2.73, As 2.77, As 2.81", "Ga 2.54, As 2.57, As 2.58", "As 2.58, As 2.75"], "heights_over_the_clean_slab's_highest_atom_but_H_ang": [-0.37, -0.45, 0.76, 1.04], "largest_move_of_a_slab_atom_but_H_ang": 1.1, "bader_charge_e": 0.78, "atoms'_Hirshfeld_moments_muB": [0.0, 0.0, 0.0, 0.0], "moment_of_the_cell_muB": 0.0, "highest_filled_and_lowest_empty_level_on_the_mesh_from_the_vacuum_eV": [-4.7, -4.11], "binding_within_the_cluster_lifted_off_and_frozen_eV": 10.02, "binding_of_that_frozen_cluster_to_the_slab_eV": 10.69, "distance_to_its_periodic_image_ang": 8.5, "atoms_from_its_middle_ang": ["Re -1.76 -0.15 -0.62", "Re 1.72 -0.04 -0.70", "Re -0.01 1.25 0.51", "Re 0.04 -1.05 0.80"], "nearest_slab_atoms_ang": ["Ga 4.02 0.90 -0.24", "Ga 0.02 2.03 -1.90", "As -0.22 -0.42 -2.63", "As -2.14 2.48 -0.22", "As -1.92 -2.62 0.21", "As 2.08 2.58 -0.22", "Ga -4.11 0.88 -0.25", "Ga 1.93 -1.80 -2.68", "As 1.90 -2.75 -0.32", "As 3.82 -0.22 -2.57", "Ga -2.70 -2.23 -2.36", "As -4.08 -0.21 -2.51", "Ga -0.19 -3.84 -1.01"]}, "heaped": {"shape": "three-dimensional", "raised_atoms": 1, "distances_between_neighbours_ang": [2.33, 2.33, 2.49, 2.49, 2.66, 2.68], "each_atom's_nearest_in_the_slab_ang": ["As 2.62, Ga 2.88, Ga 2.88", "As 2.54, As 2.59, As 2.59, Ga 2.64, Ga 2.64, Ga 2.69", "Ga 2.55, As 2.68, As 2.77", "Ga 2.55, As 2.68, As 2.77"], "heights_over_the_clean_slab's_highest_atom_but_H_ang": [1.89, -0.72, 1.05, 1.05], "largest_move_of_a_slab_atom_but_H_ang": 1.23, "bader_charge_e": 0.59, "atoms'_Hirshfeld_moments_muB": [-0.2, 0.4, 0.8, 0.8], "moment_of_the_cell_muB": 2.0, "highest_filled_and_lowest_empty_level_on_the_mesh_from_the_vacuum_eV": [-4.45, -3.77], "binding_within_the_cluster_lifted_off_and_frozen_eV": 10.68, "binding_of_that_frozen_cluster_to_the_slab_eV": 9.01, "distance_to_its_periodic_image_ang": 9.3, "atoms_from_its_middle_ang": ["Re 0.00 1.00 1.08", "Re 0.00 0.43 -1.54", "Re -1.33 -0.71 0.23", "Re 1.33 -0.71 0.23"], "nearest_slab_atoms_ang": ["As 0.00 2.85 -0.78", "Ga -2.25 1.49 -0.66", "Ga 2.25 1.50 -0.65", "As 1.90 0.21 -3.28", "As -1.90 0.21 -3.28", "As 0.00 -2.48 -1.28", "Ga 0.00 -1.34 -3.57", "As -3.65 -2.01 -0.56", "As 3.65 -2.01 -0.56"]}, "reacted": {"shape": "planar", "distances_between_neighbours_ang": [2.54, 2.55, 2.56, 2.57, 2.58], "each_atom's_nearest_in_the_slab_ang": ["Ga 2.47, As 2.49, As 2.53, As 2.56, Ga 2.62", "As 2.53, As 2.53, Ga 2.57", "Ga 2.52, Ga 2.52, As 2.69, As 2.70, Ga 2.74, Ga 2.74", "Ga 2.47, As 2.49, As 2.54, As 2.56, Ga 2.62"], "heights_over_the_clean_slab's_highest_atom_but_H_ang": [-0.51, -1.57, -0.71, -0.51], "slab_bonds_parted": {"As–Ga": 12}, "largest_move_of_a_slab_atom_but_H_ang": 4.41, "bader_charge_e": 0.42, "atoms'_Hirshfeld_moments_muB": [0.5, 0.0, 0.0, -0.5], "moment_of_the_cell_muB": 0.0, "highest_filled_and_lowest_empty_level_on_the_mesh_from_the_vacuum_eV": [-4.77, -4.25], "distance_to_its_periodic_image_ang": 7.8, "atoms_from_its_middle_ang": ["Re -2.10 0.12 0.32", "Re 0.00 1.09 -0.75", "Re 0.00 -1.34 0.12", "Re 2.10 0.12 0.31"], "nearest_slab_atoms_ang": ["Ga -4.18 1.28 0.96", "Ga 4.18 1.28 0.95", "As 1.60 2.54 0.56", "As -1.60 2.55 0.57", "Ga -1.81 -1.64 -1.61", "Ga 1.84 -1.67 -1.58", "As -1.37 -1.09 2.43", "As 1.36 -1.08 2.42", "As -3.89 -0.20 -1.48", "As 3.90 -0.20 -1.48", "Ga 0.00 1.20 -3.32", "Ga -2.09 -2.88 0.98", "Ga 2.08 -2.89 1.01", "As -0.01 -4.10 0.55"]}}, "states_in_HSE06+D3(BJ)": {"flat": {"moment_of_the_cell_muB": 0.0, "highest_filled_and_lowest_empty_level_on_the_mesh_from_the_vacuum_eV": [-4.77, -3.92]}, "heaped": {"moment_of_the_cell_muB": 2.0, "highest_filled_and_lowest_empty_level_on_the_mesh_from_the_vacuum_eV": [-4.63, -3.49]}, "clean slab": {"band_edges_from_the_vacuum_on_a_2x2_mesh_through_Gamma_eV": [-5.33, -4.0]}, "D3's_part_of_heaped_less_flat_which_can_jump_with_coordination_eV": 0.35}, "lone_adatom": {"binding_against_the_free_atom_eV": {"r²SCAN+rVV10": 3.83, "PBEsol": 4.65, "rev-vdW-DF2": 4.0, "HSE06+D3(BJ)": 3.45}, "in_r²SCAN+rVV10": {"each_atom's_nearest_in_the_slab_ang": ["Ga 2.46, Ga 2.46, As 2.53, As 2.75, Ga 2.75, As 2.75"], "heights_over_the_clean_slab's_highest_atom_but_H_ang": [-0.39], "largest_move_of_a_slab_atom_but_H_ang": 0.78, "bader_charge_e": 0.23, "atoms'_Hirshfeld_moments_muB": [2.1], "moment_of_the_cell_muB": 3.0, "highest_filled_and_lowest_empty_level_on_the_mesh_from_the_vacuum_eV": [-5.05, -4.17]}}, "free_atom's_unpaired_electrons": {"r²SCAN+rVV10": 5.0, "PBEsol": 5.0, "rev-vdW-DF2": 5.0, "HSE06+D3(BJ)": 5.0}, "bulk_metal_cohesive_energy_eV": {"r²SCAN+rVV10": 7.96, "PBEsol": 8.79, "rev-vdW-DF2": 8.08}, "clean_slab_in_r²SCAN+rVV10": {"band_edges_from_the_vacuum_on_a_2x2_mesh_through_Gamma_eV": [-5.17, -4.16]}, "other_runs": "Those of the lone adatom, the clean slab and the other references are in this pair's record of two atoms, and each smaller cluster's in its own.", "notes_on_the_results": {"doubts": ["Under the flat cluster of 3, a slab atom over 4.5 Å away moved by 0.5 Å, so its energy may include a change of the surface itself.", "An atom of the heaped cluster of 3 lies 0.8 Å below the slab's highest atom but H, and so in the surface or a hollow of it.", "Under the flat cluster, a slab atom over 4.5 Å away moved by 0.4 Å, so its energy may include a change of the surface itself.", "Under the heaped cluster, a slab atom over 4.5 Å away moved by 1.2 Å, so its energy may include a change of the surface itself.", "An atom of the heaped cluster lies 0.7 Å below the slab's highest atom but H, and so in the surface or a hollow of it.", "The lone adatom is only metastable. A separate search found one that stretches or opens a bond of the surface, and is more strongly bound by 0.63 eV in PBEsol (12% of its binding), 0.69 eV in rev-vdW-DF2 (15% of its binding) and 0.69 eV in r²SCAN+rVV10 (15% of its binding).", "With 2, 3 and 4 Re a reacted structure lies lower in r²SCAN+rVV10, so the intact ones that the energies use are only metastable."]}, "run_times": ["relaxations with a learned potential, and not DFT, 5 runs (64 atoms): 1 to 34 s each on one shared H100.", "search for a cluster's structures on the learned potential PET-MAD-S v1.6.0 (64 atoms): 419 s on 8 vCPUs (AMD EPYC).", "search for a cluster's structures on the learned potential PET-OMat-S v1.0.0 (64 atoms): 374 s on 8 vCPUs (AMD EPYC).", "r²SCAN+rVV10 points of a first look at a cluster, in the DFT code, 12 runs (64 atoms): 16 to 31 s each on one H100.", "r²SCAN+rVV10 points of a first look at a cluster (first steps chosen on PET-MAD-S v1.6.0, corrected to them), in the DFT code, 5 runs (64 atoms): 25 to 37 s each on one H100.", "r²SCAN+rVV10 points of a first look at a cluster (first steps chosen on PET-OMat-S v1.0.0, corrected to them), in the DFT code, 4 runs (64 atoms): 25 to 32 s each on one H100.", "r²SCAN+rVV10 points that relax a cluster (first steps chosen on PET-MAD-S v1.6.0, corrected to them), in the DFT code, 3 runs (64 atoms): 20 to 80 s each on one H100.", "r²SCAN+rVV10 points that relax a cluster (first steps chosen on PET-OMat-S v1.0.0, corrected to them), in the DFT code, 4 runs (64 atoms): 14 to 50 s each on one H100.", "r²SCAN+rVV10 points that relax a cluster, with the search for lower states (first steps chosen on PET-MAD-S v1.6.0, corrected to them), in the DFT code (64 atoms): 54 s on one H100.", "r²SCAN+rVV10 points that relax a cluster, with the search for lower states (first steps chosen on PET-OMat-S v1.0.0, corrected to them), in the DFT code, 2 runs (64 atoms): 47 to 76 s each on one H100.", "PBEsol points that relax a cluster, with the search for lower states (first steps chosen on PET-MAD-S v1.6.0, corrected to them), in the DFT code (64 atoms): 32 s on one H100.", "rev-vdW-DF2 points that relax a cluster, with the search for lower states (first steps chosen on PET-MAD-S v1.6.0, corrected to them), in the DFT code (64 atoms): 30 s on one H100.", "HSE06+D3(BJ) single point of a cluster on its slab, with the search for lower states, in the DFT code, 2 runs (64 atoms): 60 to 142 s each on one H100.", "r²SCAN+rVV10 single points of a cluster lifted off its slab, with the search for lower states, in the DFT code, 2 runs (4 atoms): 20 to 24 s each on one H100.", "PBEsol points that relax a cluster, with the search for lower states (first steps chosen on PET-OMat-S v1.0.0, corrected to them), in the DFT code (64 atoms): 48 s on one H100.", "rev-vdW-DF2 points that relax a cluster, with the search for lower states (first steps chosen on PET-OMat-S v1.0.0, corrected to them), in the DFT code (64 atoms): 42 s on one H100."]}